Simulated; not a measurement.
{"formula": "Ca5Rh2Sb", "space_group": "I4/mcm", "property": "plasma frequency and Fermi velocity", "method": {"name": "r²SCAN", "program": "The DFT code and BoltzTraP2 26.3.1", "known_error": "In our tests on 28 metals, its plasma frequencies missed the measured ones by 13% in the median and were mostly too high, most of all in the magnets Fe and FeSn, at 1.7 and 2.6 times the measured."}, "notes": ["BoltzTraP2 interpolated the bands from 330 irreducible k-points. The sums over the Fermi surface are at 300 K, without spin–orbit coupling. The plasma frequency is Drude's, unscreened. All electrons are taken to have one mean free path λ, which isn't calculated. Correlations that make electrons heavier are left out.", "These are the figures of the magnetic order that is given, and can change much with that order."], "caution": "The crystal's structure or ground state is in some doubt; see the notes after the results.", "structure": {"cell": {"a": 7.709, "c": 14.503}, "sites": [["Ca", "4c", 0, 0, 0], ["Ca", "16l", 0.1718, 0.6718, 0.1319], ["Rh", "8h", 0.3798, 0.8798, 0], ["Sb", "4a", 0, 0, 0.25]], "relaxed_in": "r²SCAN", "starting_structure": "a guess, made by putting other elements into another crystal's structure, and relaxing or resizing it with learned potentials"}, "values": {"plasma_frequency_eV": 2.11, "rms_fermi_velocity_1e5_m_per_s": 3.15, "resistivity_times_mean_free_path_1e-16_ohm_m2": 38.4, "lowest_plasma_frequency_eV": 1.89, "highest_plasma_frequency_eV": 2.22, "resistivity_times_mean_free_path_along_best_axis_1e-16_ohm_m2": 35.3, "resistivity_times_mean_free_path_along_worst_axis_1e-16_ohm_m2": 46.2, "spin_polarisation_of_current_percent": -8}, "ground_state": {"method": "r²SCAN", "program": "dft", "energy_above_hull_meV_per_atom": 0, "magnetic_order": "ferromagnetic"}, "notes_on_the_results": {"notes": ["The plasma frequency is 2.22 eV in the ab plane and 1.89 along c, with a root mean square of 2.11.", "The resistivity times λ is 35.3 × 10⁻¹⁶ Ω m² in the ab plane and 46.2 along c, with a harmonic mean of 38.4.", "The mean plasma frequency is 1.44 eV for the majority spin and 1.55 eV for the minority spin, which add in squares. In these sums the two spins have 0.28 and 0.19 states per eV and atom, with root-mean-square velocities of 2.78 and 3.62 × 10⁵ m/s. With one relaxation time, the current's spin polarisation is 8%, in favour of the minority spin.", "The remaining notes are on the crystal's structure and ground state.", "DFT often gives a metal weak moments that the real one lacks, so this one's may not be real."]}, "run_times": {"this_property": ["r²SCAN single point with band energies, 7 runs (16 atoms, 200 k-points, spin-polarised): from 26 s (bands at 27 k-points) to 1.9 min (bands at 330 k-points) on 16 vCPUs, summing to 8.2 min.", "BoltzTraP2, band interpolation and Boltzmann transport, 4 runs (16 atoms, 12 bands): from 3 s (27 irreducible k-points) to 4 s (330 irreducible k-points) on 4 vCPUs (AMD EPYC), summing to 14 s.", "Together these used 2.2 vCPU-hours."]}}